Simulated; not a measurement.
{"title": "N dissolved in Ta₂AlC, between its sites and at its vacancies", "series": ["Light impurities in Ta₂AlC, at Al vacancies", "Light impurities in Ta₂AlC, at C vacancies", "Light impurities in Ta₂AlC, at Ta vacancies", "Light impurities in Ta₂AlC, between the sites", "N in conducting carbides, at vacancies", "N in conducting carbides, between the sites"], "method": "Plane-wave PAW DFT in VASP 6.6.1, in a neutral periodic cell of the ideal crystal, of fixed size, with no spin–orbit coupling. The supercells have no spin, though PBEsol tested the guest's main structures for a moment. The learned potentials PET-OMat-S 1.0 and PET-MAD-S 1.6 proposed structures and shaped the optimiser's steps, and give none of the values. r²SCAN relaxed them with quicker settings: a coarse 2×2×2 k-mesh, a smearing of 0.2 eV, a cutoff of 400 eV, and softer PAW datasets, some with fewer semicore shells. Those also gave the guest's force constants, by central differences with the host held still. Its final energies are single points at 500 eV, with the recommended or harder datasets, on a 5×5×4 mesh in the coarse mesh's density (Harris's energy), extrapolated from a smearing of 0.1 eV to none. For those each structure was given any symmetry that it had within 0.1 Å, and stretched to those datasets' lattice, which was relaxed at 800 eV. r²SCAN+rVV10, PBEsol and RPBE gave single points at those structures on the coarse mesh, stretched to each one's own lattice (for r²SCAN+rVV10 only to first order, by the pressure), and take r²SCAN's correction for the mesh and its force constants. Each relaxed its own gases and elements.", "search": "Each potential relaxed the guest from starts all over the crystal and within 2.8 Å of each vacancy, and shook the lowest forms. Forms with a neighbour of another element in the vacancy, and the guest at that neighbour's site, were also sought. r²SCAN screened the unlike low ones by single points, and relaxed the likeliest. A lower form can be missed, and the guest meets no other defect or guest. Twenty random cases were searched again, harder and from another seed but with the same potentials. They gave no lower interstitial, and one trap that was 0.04 eV lower. ", "definitions": "A solution energy is that of putting one guest atom in the crystal, in the lowest form found, and is positive where that costs energy. It's static unless it has the zero-point energies, of the guest and the gas alone. At a vacancy the guest may take the empty site or lie beside it, and the removed atom joins its own pure element (face-centred cubic Al; diamond; body-centred cubic Ta), so those energies are lower in a crystal that is poor in that element, and the sites are not for one equilibrium. A binding energy is that gained when an interstitial guest meets a vacancy that is already there. A solubility is the guests per host atom in equilibrium with 1 bar of each named gas, for an ideal gas and guests that don't meet. Above about −2 it only says how far the guest's activity must fall for the solution to be dilute, and any compound that the guest forms with the host would cap it. Values at a temperature count the guest's own harmonic vibrations and its equivalent places, but not the host's vibrations, expansion, melting or changes of phase, which can be worth a decade or two. A relaxation volume is the defect's swelling of the crystal at a fixed shape: the rise in the cell's pressure times its volume, over the bulk modulus for an even scaling of the perfect crystal. A free crystal's can differ much where the crystal is anisotropic or its atoms shift under pressure, and a small one even in sign. The strain energy is roughly what the even swelling would release, and hasn't been taken off.", "known_errors": "We found no sound measurement for this sort of guest and host, so these values are unchecked. In tests, a still finer mesh moved solution and binding energies by up to 0.07 eV (6%) in eight cases, harder datasets at 600 eV by up to 0.04 eV (1%) in six, and a self-consistent density moved five solution energies by up to 0.03 eV (1%). Seventeen metals' vacancies were within 3% of a second program's. The fine mesh's own correction can be 0.6 eV (20 to 60%), so the other methods, which borrow it, aren't wholly independent. The cell's size wasn't tested. Relaxation volumes come from the coarse mesh, and were up to 12% off for five interstitials, and probably about 20% for copper's vacancy, though one doubtful test gave 50%.", "host": {"name": "Ta₂AlC", "structure": "layered MAX phase", "space_group": "P6_3/mmc (194)", "r²SCAN lattice constants, Å": [3.078, 3.078, 13.936], "r²SCAN bulk modulus, under a uniform stretch with no relaxation, GPa": 236, "supercell": "128 sites, about 12 Å or more from their images", "formation energy, eV per atom": {"r²SCAN": -0.61, "r²SCAN+rVV10": -0.61, "PBEsol": -0.58, "RPBE": -0.56}, "r²SCAN mean Bader charges, e": {"Ta": 0.97, "Al": -0.05, "C": -1.9}}, "forms": {"as an interstitial": {"solution energy, eV": {"from N₂ gas": {"static": {"r²SCAN": -1.6, "r²SCAN+rVV10": -1.74, "PBEsol": -1.57, "RPBE": -0.94}, "with zero-point energies": {"r²SCAN": -1.57, "r²SCAN+rVV10": -1.71, "PBEsol": -1.53, "RPBE": -0.9}}, "from NH₃, leaving H₂": {"static": {"r²SCAN": -0.61, "r²SCAN+rVV10": -0.74, "PBEsol": -0.34, "RPBE": -0.12}, "with zero-point energies": {"r²SCAN": -1.02, "r²SCAN+rVV10": -1.15, "PBEsol": -0.74, "RPBE": -0.51}}}, "agreement": "r²SCAN, r²SCAN+rVV10, PBEsol and RPBE put the static solution energy from N₂ gas from -1.74 to -0.94 eV, a spread of 50% of r²SCAN's value.", "log₁₀ of the solubility in this form": {"under N₂": {"100 °C": {"r²SCAN": 16.3, "r²SCAN+rVV10": 18.2, "PBEsol": 15.8, "RPBE": 7.3}, "400 °C": {"r²SCAN": 6.7, "r²SCAN+rVV10": 7.7, "PBEsol": 6.4, "RPBE": 1.7}, "800 °C": {"r²SCAN": 2.3, "r²SCAN+rVV10": 3.0, "PBEsol": 2.2, "RPBE": -0.8}}, "under NH₃ and H₂": {"100 °C": {"r²SCAN": 13.1, "r²SCAN+rVV10": 14.8, "PBEsol": 9.3, "RPBE": 6.2}, "400 °C": {"r²SCAN": 7.5, "r²SCAN+rVV10": 8.5, "PBEsol": 5.4, "RPBE": 3.7}, "800 °C": {"r²SCAN": 5.1, "r²SCAN+rVV10": 5.7, "PBEsol": 3.8, "RPBE": 2.7}}}, "r²SCAN's lowest form": {"form": "The guest lies 1.78 Å from the nearest site, which is one of Al.", "guest's nearest atoms' distances, Å": {"Al": [1.93, 1.93, 1.93], "Ta": [2.12, 2.12]}, "guest's Bader charge, e": -2.27, "guest's Bader volume, Å³": 13.2, "quanta of the guest's vibrations, meV": [72, 72, 75], "relaxation volume, Å³": 2.2, "strain energy of the fixed cell, eV": 0.0, "atoms around the guest (x y z from it, Å)": "Al 0.00 1.93 0.00; Al -1.67 -0.96 0.00; Al 1.67 -0.96 0.00; Ta 0.00 0.00 -2.12; Ta 0.00 0.00 2.12; Al -3.07 1.77 0.00; Al 3.07 1.77 0.00; Al 0.00 -3.54 0.00"}}, "at the Al vacancy": {"lone vacancy's formation energy, eV": {"r²SCAN": 2.89, "r²SCAN+rVV10": 2.98, "PBEsol": 3.0, "RPBE": 2.71}, "solution energy, with the making of the vacancy, eV": {"from N₂ gas": {"static": {"r²SCAN": 1.43, "r²SCAN+rVV10": 1.4, "PBEsol": 1.54, "RPBE": 1.87}, "with zero-point energies": {"r²SCAN": 1.46, "r²SCAN+rVV10": 1.43, "PBEsol": 1.57, "RPBE": 1.91}}, "from NH₃, leaving H₂": {"static": {"r²SCAN": 2.42, "r²SCAN+rVV10": 2.39, "PBEsol": 2.77, "RPBE": 2.69}, "with zero-point energies": {"r²SCAN": 2.01, "r²SCAN+rVV10": 1.98, "PBEsol": 2.37, "RPBE": 2.3}}}, "binding energy, eV": {"static": {"r²SCAN": -0.14, "r²SCAN+rVV10": -0.16, "PBEsol": -0.1, "RPBE": -0.1}, "with zero-point energies": {"r²SCAN": -0.14, "r²SCAN+rVV10": -0.16, "PBEsol": -0.1, "RPBE": -0.1}}, "agreement": "r²SCAN, r²SCAN+rVV10, PBEsol and RPBE put the static binding energy from -0.16 to -0.10 eV, a spread of 43% of r²SCAN's value.", "note": "The guest is hardly bound, or repelled, at the places tried near that vacancy, and one further off may bind it more.", "in r²SCAN": {"form": "The guest lies 1.78 Å from the nearest site, which is one of Al. Site with no atom of its own within 0.7 Å: Al (3.6 Å from the guest).", "guest's nearest atoms' distances, Å": {"Al": [1.93, 1.94, 1.94], "Ta": [2.11, 2.11]}, "guest's Bader charge, e": -2.27, "guest's Bader volume, Å³": 13.4, "quanta of the guest's vibrations, meV": [69, 71, 74], "relaxation volume, Å³": 1.5, "strain energy of the fixed cell, eV": 0.0, "atoms around the guest (x y z from it, Å)": "Al -1.67 -0.96 0.00; Al 1.71 -0.91 0.00; Al 0.06 1.94 0.00; Ta 0.00 0.00 -2.11; Ta 0.00 0.00 2.11; Al -0.01 -3.55 0.00; Al -3.08 1.77 0.00; Ta 3.08 0.00 -2.24"}}, "at the C vacancy": {"lone vacancy's formation energy, eV": {"r²SCAN": 2.2, "r²SCAN+rVV10": 2.21, "PBEsol": 2.27, "RPBE": 2.05}, "solution energy, with the making of the vacancy, eV": {"from N₂ gas": {"static": {"r²SCAN": -0.38, "r²SCAN+rVV10": -0.54, "PBEsol": -0.64, "RPBE": 0.11}, "with zero-point energies": {"r²SCAN": -0.36, "r²SCAN+rVV10": -0.51, "PBEsol": -0.62, "RPBE": 0.14}}, "from NH₃, leaving H₂": {"static": {"r²SCAN": 0.61, "r²SCAN+rVV10": 0.46, "PBEsol": 0.59, "RPBE": 0.93}, "with zero-point energies": {"r²SCAN": 0.19, "r²SCAN+rVV10": 0.04, "PBEsol": 0.18, "RPBE": 0.53}}}, "binding energy, eV": {"static": {"r²SCAN": 0.98, "r²SCAN+rVV10": 1.01, "PBEsol": 1.34, "RPBE": 1.0}, "with zero-point energies": {"r²SCAN": 0.99, "r²SCAN+rVV10": 1.02, "PBEsol": 1.35, "RPBE": 1.01}}, "agreement": "r²SCAN, r²SCAN+rVV10, PBEsol and RPBE put the static binding energy from 0.98 to 1.34 eV, a spread of 37% of r²SCAN's value.", "log₁₀ of the vacancies per host atom that would trap half of the guests": {"100 °C": {"r²SCAN": -14.0, "r²SCAN+rVV10": -14.4, "PBEsol": -18.9, "RPBE": -14.3}, "400 °C": {"r²SCAN": -8.1, "r²SCAN+rVV10": -8.3, "PBEsol": -10.8, "RPBE": -8.2}, "800 °C": {"r²SCAN": -5.3, "r²SCAN+rVV10": -5.5, "PBEsol": -7.0, "RPBE": -5.4}}, "in r²SCAN": {"form": "The guest is on a site of C, 0.0 Å from its centre.", "guest's nearest atoms' distances, Å": {"Ta": [2.18, 2.18, 2.18, 2.18, 2.18, 2.18]}, "guest's Bader charge, e": -1.76, "guest's Bader volume, Å³": 9.8, "quanta of the guest's vibrations, meV": [65, 67, 67], "relaxation volume, Å³": -2.5, "strain energy of the fixed cell, eV": 0.0, "atoms around the guest (x y z from it, Å)": "Ta 0.00 1.77 1.27; Ta -1.54 -0.89 1.27; Ta 1.54 -0.89 1.27; Ta -1.54 0.89 -1.27; Ta 1.54 0.89 -1.27; Ta 0.00 -1.77 -1.27; C 1.54 2.66 0.00; C -1.54 -2.66 0.00; C -1.54 2.66 0.00; C -3.07 0.00 0.00; C 1.54 -2.66 0.00; C 3.07 0.00 0.00"}}, "at the Ta vacancy": {"lone vacancy's formation energy, eV": {"r²SCAN": 3.3, "r²SCAN+rVV10": 3.43, "PBEsol": 3.63, "RPBE": 3.09}, "solution energy, with the making of the vacancy, eV": {"from N₂ gas": {"static": {"r²SCAN": 2.42, "r²SCAN+rVV10": 2.46, "PBEsol": 2.81, "RPBE": 2.72}, "with zero-point energies": {"r²SCAN": 2.45, "r²SCAN+rVV10": 2.5, "PBEsol": 2.85, "RPBE": 2.76}}, "from NH₃, leaving H₂": {"static": {"r²SCAN": 3.41, "r²SCAN+rVV10": 3.46, "PBEsol": 4.04, "RPBE": 3.54}, "with zero-point energies": {"r²SCAN": 3.0, "r²SCAN+rVV10": 3.05, "PBEsol": 3.65, "RPBE": 3.15}}}, "binding energy, eV": {"static": {"r²SCAN": -0.72, "r²SCAN+rVV10": -0.77, "PBEsol": -0.75, "RPBE": -0.57}, "with zero-point energies": {"r²SCAN": -0.72, "r²SCAN+rVV10": -0.77, "PBEsol": -0.75, "RPBE": -0.57}}, "agreement": "r²SCAN, r²SCAN+rVV10, PBEsol and RPBE put the static binding energy from -0.77 to -0.57 eV, a spread of 28% of r²SCAN's value.", "note": "The guest is hardly bound, or repelled, at the places tried near that vacancy, and one further off may bind it more.", "in r²SCAN": {"form": "The guest lies 1.78 Å from the nearest site, which is one of Al. Site with no atom of its own within 0.7 Å: Ta (2.3 Å from the guest).", "guest's nearest atoms' distances, Å": {"Al": [1.85, 1.85, 1.85], "Ta": [2.06]}, "guest's Bader charge, e": -2.24, "guest's Bader volume, Å³": 15.4, "quanta of the guest's vibrations, meV": [60, 83, 83], "relaxation volume, Å³": 3.2, "strain energy of the fixed cell, eV": 0.0, "atoms around the guest (x y z from it, Å)": "Al 0.00 1.84 -0.16; Al -1.59 -0.92 -0.16; Al 1.59 -0.92 -0.16; Ta 0.00 0.00 2.06; Al -3.05 1.76 -0.10; Al 3.05 1.76 -0.10; Al 0.00 -3.52 -0.10; Ta 1.54 2.68 2.14"}}}, "run_times": ["a perfect crystal, relaxed in r²SCAN in VASP, 5 runs (1 to 8 atoms): 50 to 784 s each on 32 vCPUs (AMD EPYC, Intel Xeon).", "a perfect crystal, relaxed in PBEsol in VASP, 4 runs (1 to 8 atoms): 27 to 332 s each on 32 vCPUs (AMD EPYC, Intel Xeon).", "a perfect crystal, relaxed in RPBE in VASP, 4 runs (1 to 8 atoms): 27 to 496 s each on 32 vCPUs (AMD EPYC, Intel Xeon).", "a perfect crystal, relaxed in r²SCAN+rVV10 in VASP, 4 runs (1 to 8 atoms): 52 to 766 s each on 32 vCPUs (AMD EPYC, Intel Xeon).", "a reference gas, relaxed in r²SCAN in VASP, with its vibrations, 3 runs (2 to 4 atoms): 197 to 542 s each on 16 vCPUs (AMD EPYC).", "a reference gas, relaxed in PBEsol in VASP, with its vibrations, 3 runs (2 to 4 atoms): 131 to 211 s each on 16 vCPUs (AMD EPYC).", "a reference gas, relaxed in RPBE in VASP, with its vibrations, 3 runs (2 to 4 atoms): 90 to 210 s each on 16 vCPUs (AMD EPYC).", "a reference gas, relaxed in r²SCAN+rVV10 in VASP, with its vibrations, 3 runs (2 to 4 atoms): 550 to 1,448 s each on 16 vCPUs (AMD EPYC).", "single points in r²SCAN and r²SCAN+rVV10 in VASP, with Bader charges by critic2, and r²SCAN's levels on the fine mesh, 10 runs (127 to 129 atoms): 3,108 to 7,686 s each on 32 vCPUs (AMD EPYC, Intel Xeon).", "a PBEsol single point in VASP, on the coarse mesh, 10 runs (127 to 129 atoms): 584 to 1,066 s each on 16 vCPUs (AMD EPYC, Intel Xeon).", "a RPBE single point in VASP, on the coarse mesh, 10 runs (127 to 129 atoms): 806 to 1,405 s each on 16 vCPUs (AMD EPYC, Intel Xeon).", "a search for forms and paths with the learned potential PET-OMat-S 1.0, which only proposes structures (129 atoms): 2,518 s on 8 vCPUs (AMD EPYC).", "a search for forms and paths with the learned potential PET-MAD-S 1.6, which only proposes structures (129 atoms): 1,376 s on 8 vCPUs (Intel Xeon).", "the choice of the next runs, with any further paths from the learned potential PET-OMat-S 1.0, 6 runs: 2 to 6 s each on 4 vCPUs (AMD EPYC, Intel Xeon).", "a r²SCAN single point in VASP, to screen a proposed structure, 47 runs (127 to 129 atoms): 549 to 1,836 s each on 16 vCPUs (AMD EPYC, Intel Xeon).", "a r²SCAN relaxation in VASP, with the guest's force constants, 5 runs (128 to 129 atoms): 1,869 to 3,215 s each on 32 vCPUs (AMD EPYC, Intel Xeon).", "a r²SCAN search for a saddle in VASP, with the guest's force constants and a descent to its ends, 3 runs (129 atoms): 1,596 to 6,972 s each on 32 vCPUs (AMD EPYC, Intel Xeon).", "a r²SCAN search for a saddle in VASP, from an elastic band, with the guest's force constants and a descent to its ends (129 atoms): 13,539 s on 32 vCPUs (AMD EPYC).", "PBEsol single points in VASP, with and without spin, 5 runs (128 to 129 atoms): 1,413 to 2,491 s each on 16 vCPUs (AMD EPYC, Intel Xeon).", "a search for single sites' forms with the learned potential PET-MAD-S 1.6, which only proposes structures, 3 runs (127 atoms): 188 to 344 s each on 4 vCPUs (AMD EPYC, Intel Xeon).", "a search for single sites' forms with the learned potential PET-OMat-S 1.0, which only proposes structures, 6 runs (127 atoms): 18 to 337 s each on 4 vCPUs (AMD EPYC, Intel Xeon).", "a r²SCAN relaxation in VASP, 3 runs (127 atoms): 997 to 1,437 s each on 32 vCPUs (AMD EPYC, Intel Xeon).", "a search for the guest's forms at a vacancy with the learned potential PET-OMat-S 1.0, which only proposes structures, 6 runs (128 atoms): 128 to 307 s each on 8 vCPUs (AMD EPYC, Intel Xeon).", "a search for the guest's forms at a vacancy with the learned potential PET-MAD-S 1.6, which only proposes structures, 3 runs (128 atoms): 163 to 228 s each on 8 vCPUs (AMD EPYC)."]}